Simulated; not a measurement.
{"formula": "AcSBr", "space_group": "P2_1/c", "property": "Bader charges", "method": {"name": "r²SCAN+rVV10, with Bader's analysis of the density", "program": "our DFT code", "known_error": "In our tests on over 100 crystals, our DFT code's and VASP's mean charges of an element differed by 0.01 e in the median, and by about 0.3 e at most, in perchlorates, where our DFT code's match a calculation with all the electrons."}, "notes": ["A Bader charge is not an oxidation state: in a salt it's usually smaller, and in an alloy it also counts how the atoms share the space.", "Our own script averages the atoms' charges, and gives any maximum of the density on a bond between two like atoms of a non-metal or metalloid to those atoms.", "The values leave out spin–orbit coupling.", "The remaining notes are on the crystal's structure and ground state.", "The gap in r²SCAN+rVV10 is typically 20 to 30% too narrow, by our tests."], "values": {"mean_charges_e": {"Ac": 2.13, "S": -1.35, "Br": -0.77}, "mean_basin_volumes_Å3": {"Ac": 25.2, "S": 31.7, "Br": 39.7}}, "structure": {"cell": {"a": 7.373, "b": 7.382, "c": 7.174, "beta": 98.21}, "sites": [["Ac", "4e", 0.1888, 0.0299, 0.2853], ["S", "4e", 0.0438, 0.7427, 0.5062], ["Br", "4e", 0.4048, 0.0999, 0.724]], "relaxed_in": "r²SCAN+rVV10", "starting_structure": "a guess, made by putting other elements into another crystal's structure, and relaxing or resizing it with learned potentials"}, "ground_state": {"method": "r²SCAN+rVV10", "program": "our DFT code", "energy_above_hull_meV_per_atom": 4, "magnetic_order": "none"}, "run_times": {"this_property": ["Our DFT code, r²SCAN+rVV10 single point with Bader charges (12 atoms, 96 k-points): 27 s on 16 vCPUs (Intel Xeon)."]}}